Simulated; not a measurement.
{"reaction": "InF3 + AlH(CH3)2 → InHF2 + Al(CH3)2F", "what": "Exchange of ligands in the gas: F on In changes places with H on the Al of AlH(CH3)2.", "about": "One reaction of two uncharged molecules in the gas. The first is a precursor for atomic layer or chemical vapour deposition, a fragment of one or the product of its earlier exchanges, and the other a co-reactant, etchant, by-product or radical that it may meet. Such reactions run where doses overlap, and are only analogues of those on a surface. The reaction was listed by rule, so the same pair may react faster in another way, and its molecules may never have been made. Each is taken as a monomer, though some, such as BH3 and many of Al's, dimerise. Formulas show which atoms are joined, and no multiple bonds.", "method": {"program": "PySCF 2.15.1, in Gaussian basis sets with density fitting. Elements beyond Kr have scalar-relativistic core potentials, and lighter ones no relativity.", "search": "The learned potential OrbMol-v2 searched each molecule's shapes, conformers and spins. It sought the path from random guesses with the bonds half made, and by drawing the free molecules together, and followed each saddle down on both sides. Isomers of one complex are taken to interconvert freely.", "structures": "The lowest few forms of each molecule and the lowest path's saddles were relaxed in ωB97X-D3(BJ), in def2-TZVP with def2-SVP on C and H. So were that path's intermediates, and the reactants' complex and the deepest one where the potential binds them by over 34 kJ/mol, in one whole spin. That functional also gave the harmonic vibrations (by finite differences), the dipoles, the Mayer bond orders and the Hirshfeld charges, whose free atoms are spherical, spin-restricted Hartree–Fock ones.", "energies": "Single points on those structures in def2-TZVPD, with no counterpoise correction. ωB97M-V is the main method, and each molecule has the spin that is lowest in it. Open shells are unrestricted, and so is a singlet saddle, pair's complex or molecule with a partly filled d shell, where ωB97X-D3(BJ) finds that lower. Those states were tested for stability only in that functional, from which the others start. The d⁰ molecules of Cr, Ru and Os were tested too, unless a doubt says otherwise, but are taken as open shells only where all four functionals prefer that by 8 kJ/mol or more, since exact exchange favours it. Other singlet molecules are restricted and untested. r²SCAN has no exact exchange, and usually puts barriers too low. Spin–orbit coupling is left out, but for the levels of free O, OH and halogen atoms, which are from separate first-order PBE0 runs in our DFT code.", "CCSD(T)": "On restricted Hartree–Fock orbitals with a frozen core, in def2-TZVPP, plus MP2's change on going to def2-QZVPP. It isn't extrapolated to a complete basis. Transition metals' outer s and p shells, and the d shells of Ga to Br and In to I, are correlated in these valence bases with no counterpoise correction, which overbinds their saddles and complexes (by up to 26 kJ/mol, or 39%, in a few tests in MP2).", "thermal_terms": "Ideal gases at 1 bar, of rigid rotors with unscaled harmonic vibrations, each in one conformer. The entropy of modes under about 100 cm⁻¹ is damped by Grimme's formula. All the methods share these terms.", "rates": "Transition-state theory from the free reactants over each saddle, with Eckart's tunnelling. That is in series with their meeting, as hard spheres 5 Å across, and with the products' parting, by detailed balance with such a meeting (or for a single product, with its falling apart at kT/h). They're forward rates, in the limit of high pressure, with any complex in a steady state. An error of 10 kJ/mol changes one eightfold at 300 °C. The shared entropies' error can be tenfold too, and isn't in the spread."}, "known_errors": ["Against measurements on small molecules, ωB97M-V missed three of our five marks. Its reaction enthalpies are off by 7 kJ/mol on average (8%) in 27 cases with no transition metal, which passed, and by 20 (24%) in 14 with one, which missed. Its 16 rates of abstraction are off threefold on average, which passed. Its 12 other rates are off twentyfold, and their changes between like cases by 106%, which missed. The worst are its only two of transition metals: Ti(NMe2)4 with NH3 is ten million times too slow, for no known reason, and Fe(CO)4 with H2, which changes spin, 20,000 times too fast. Its 20 activation energies are off by 7 kJ/mol (42%), which missed. In that order CCSD(T), which lacks that Ti case, is off by 6%, 16%, elevenfold, eightfold and 21%. Four more cases have no calculated rate. Nearly all the rates are of silanes and germanes, and none is of Mo, W, Ru, Rh or Ir, nor of an exchange between centres, a silylation, an addition to an oxo or a transfer of O.", "In 47 random cases with a rate, most of them small, a separate search from other random starts gave one over ten times higher in 1 (2%), by 300,000 times, and over ten times lower in 2.", "DFT refines only the potential's lowest saddle for a stage, unless that fails. "], "molecules": {"InF3": {"spin": "singlet", "reacting_bonds": ["In–F 1.92 Å, order 0.91"], "charges_e": ["In +0.99"], "dipole_D": 0.01, "symmetry_number": 6}, "AlH(CH3)2": {"spin": "singlet", "reacting_bonds": ["Al–H 1.59 Å, order 0.94"], "charges_e": ["Al +0.55"], "dipole_D": 0.75, "symmetry_number": 2}, "InHF2": {"spin": "singlet", "reacting_bonds": ["In–H 1.68 Å, order 0.96"], "charges_e": ["In +0.80"], "dipole_D": 3.53, "symmetry_number": 2}, "Al(CH3)2F": {"spin": "singlet", "reacting_bonds": ["Al–F 1.67 Å, order 1.06"], "charges_e": ["Al +0.65"], "dipole_D": 1.97, "symmetry_number": 2}}, "reaction_enthalpy_at_298_K_kJ_mol": {"ωB97M-V": -182.3, "PW6B95-D3(BJ)": -181.9, "PBE0-D3(BJ)": -179.8, "r²SCAN-D4": -181.7, "CCSD(T)": -179.9, "range": "2.5 kJ/mol, 1% of their mean size", "signs": "agree"}, "of_which_zero_point_kJ_mol": 1.6, "reaction_entropy_at_298_K_J_mol_K": 6.2, "ωB97M-V_reaction_free_energy_at_1_bar_kJ_mol": {"100 °C": -184.8, "200 °C": -185.7, "300 °C": -186.6, "400 °C": -187.5}, "paths": [{"whole_spin": "singlet", "tries": 64, "path": "The lowest found. A lower one may exist.", "stages": [{"no_saddle_in_DFT": "On the potential the free reactants can fall together into the products' complex with no barrier. ωB97X-D3(BJ) single points at 27 places on that approach, from +1 to -388 kJ/mol over those molecules in their lowest spins, rise by 5 kJ/mol, so there may be a barrier of up to about that, but a search from their top found no saddle of this reaction."}], "lowest_complexes_found": [{"what": "the products' complex", "enthalpy_over_the_free_reactants_at_298_K_kJ_mol": {"ωB97M-V": -374.9, "PW6B95-D3(BJ)": -371.9, "PBE0-D3(BJ)": -365.6, "r²SCAN-D4": -379.2, "range": "13.6 kJ/mol, 4% of their mean size", "signs": "agree"}, "entropy_at_298_K_J_mol_K": -173.7, "parting": ["In–F 2.12 Å, order 0.34", "Al–H 4.21 Å, order 0.00"], "forming": ["In–H 1.68 Å, order 0.97", "Al–F 1.82 Å, order 0.62"], "other_bonds_between_the_two": ["F–Al 1.83 Å, order 0.61"], "charge_on_the_first_reactants_atoms_e": -0.06}]}], "rates": {"no_saddle": "The methods enter only by the reaction's free energy, so their agreement says nothing of the rate's error.", "°C": [100, 200, 300, 400], "log10_rate_constant_cm3_per_molecule_and_s": {"hard spheres": [-9.5, -9.4, -9.4, -9.3]}, "ωB97M-V_log10_chance_per_collision": [0.0, 0.0, 0.0, 0.0], "ωB97M-V_limited_at_300_°C_by": "the reactants' meeting, so this is only a ceiling, and the need to line up can make the real rate far lower"}, "doubts": ["Some of these results are doubtful; see the notes after them."], "notes_on_the_results": {"doubts": ["A stage of the singlet path has no saddle in DFT, and its rate takes that stage to be no bottleneck.", "At 100 °C and 1 bar a complex's free energy in ωB97M-V is 125 kJ/mol under both the free reactants' and the products'. So once collisions have cooled it the pair can be held there, and the products may come far more slowly than this rate, which counts only free reactants."]}, "run_times": ["search over shapes, conformers and spins, with the learned potential OrbMol-v2, 4 runs (4 to 10 atoms): 15 to 21 s each on 4 vCPUs (AMD EPYC).", "ωB97X-D3(BJ) relaxations and vibrations, and single points in four functionals, in PySCF, 4 runs (4 to 10 atoms): 51 to 127 s each on 4 vCPUs (AMD EPYC).", "search for a reaction's path, with the learned potential OrbMol-v2 (14 atoms): 321 s on 16 vCPUs (AMD EPYC).", "ωB97X-D3(BJ) single points along a path, and a saddle search from its top, in PySCF (14 atoms): 1,654 s on 8 vCPUs (AMD EPYC).", "ωB97X-D3(BJ) relaxation of a complex, its vibrations, and single points in four functionals, in PySCF (14 atoms): 774 s on 8 vCPUs (Intel Xeon).", "CCSD(T) in a triple-zeta basis, and MP2 in that and a quadruple-zeta one, in PySCF, 3 runs (4 to 10 atoms): 53 to 158 s each on 4 vCPUs (AMD EPYC).", "CCSD(T) in a triple-zeta basis, and MP2 in that and a quadruple-zeta one, in PySCF (10 atoms): 176 s on 8 vCPUs (AMD EPYC)."]}